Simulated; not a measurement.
{"film": "amorphous In–Zn oxide (In:Zn = 1:1)", "defect": "one H in an oxygen vacancy", "series": "Single H atoms in oxygen vacancies in amorphous In–Zn oxide (In:Zn = 1:1), from site to site", "method": "Plane-wave PAW DFT in our DFT code, at the one k-point (¼, ¼, ¼) and at the film's own fixed lattice. r²SCAN found the structures, with the middle of a smooth cutoff at 330 eV in the searches and then at 540 eV. HSE06, DD-PBE0 and HISS are single points at those structures, at 510 eV. DD-PBE0 has 1/ε∞ = 0.248 of exact exchange, by the film's calculated ε∞, and HISS is a double range-separated hybrid. An even number of electrons was relaxed without spin, and then tested for a lower magnetic state in r²SCAN, but in the hybrids only at saddles with a narrow gap. \"HSE06, relaxed\" is no single point, but has each structure converged again in HSE06. At each charge DFT relaxed starting structures about the site, and for a full shell that stayed there a learned potential proposed more. The lowest form at the site was taken, which needn't be the lowest in the cell. Where hops were searched, it then settled, step by step, into any lower minimum that it reaches with its electrons kept, either over less than 0.2 eV or, if that minimum is no hop away, by a way no higher than its lowest hop. Values are for the settled form unless they say otherwise. Only forms with the H on metal were searched, and a hydroxyl beside trapped electrons may lie lower. Further electrons count as the defect's if a metal within 4.2 Å of the H has a good share of them, so their trap may be a new bond beside it. Some starts at −1 moved metals or an O by 1 to 3 Å to make room for one, and how fast such a form arises is unknown. The learned potential followed up only the first round of those starts, and only where that gave a new or lower form. A hop moves an O or H by over 1.5 Å to another site, or changes what an H is bonded to. It keeps any trapped electrons at every minimum and saddle on its way, and in r²SCAN has a barrier back of at least 0.15 eV. Its barrier is r²SCAN's highest saddle over the start, with no zero-point energy or correction for images. Where it has several, those within 0.1 eV of that one were tested too, and some lower ones, as where its prefactor is large. Its rate adds the waiting time over any of them that lengthens the wait by a quarter or more in some method. An untested one may still be the slowest. A rate is along that one way, and counts no time in any minimum but the start. A hop's end may fall further. A single hop may be undone, so these aren't the activation energies of diffusion. Climbing-image nudged elastic bands (NEBs) ran towards the likeliest neighbouring minima. A saddle was sought at each hump, and any that converged was relaxed down both sides, until saddles, or NEBs with no hump, joined the two ends, or a few rounds had run. The lowest hops found are given, with each sort of end in turn. Rates are from harmonic transition-state theory with quantum modes and no thermal expansion, times Skodje and Truhlar's tunnelling factor for a parabolic barrier. A prefactor is one saddle's rate divided by exp(−barrier/kT), so it includes the zero-point energy, which the barrier leaves out. Every method's rate has r²SCAN's prefactor, in which any other mode within 15 cm⁻¹ of zero counts as 15. The modes are the whole cell's, at the lower cutoff. Structures and charges are r²SCAN's. In, Ga and Zn count as bonded to O within 2.65, 2.35 and 2.5 Å, and to H within 2.45, 2.2 and 2.25. A bond to O is broken or made if it passes that by 0.15 Å on both sides. Coordinates are in Å from the O, the vacant site, the H or the middle of two H.", "film's_making": "The film is modelled by 7 cubic, periodic and stoichiometric cells of 162 atoms, with no surface and no hydrogen of their own. A learned potential cooled each from a melt, at 10 K/ps from 1,900 to 700 K, at no pressure. 5 more of this film's cells were dropped for beginning to crystallise. r²SCAN relaxed the cells to zero pressure, though a cube keeps a shear stress of about 1 GPa, and aged them: it put a vacancy (neutral, and +2) or a proton at each O, or a hydride beside each metal atom, relaxed, undid that and relaxed again, and kept any form that was over 0.04 eV lower with no O–O or metal–metal bond. A wider search can still find lower ones. A sputtered or ALD film isn't made so, and its structure may differ.", "known_errors": "At 34 sites r²SCAN's search was repeated with twice the effort and another seed. Of their 50 lowest barriers, 37 stayed within 0.05 eV. The rest moved by a median of 24%, and three several-fold, mostly as the defect began in another form. At the full cutoff and with opposite finite differences, 12 hops' r²SCAN prefactors moved by 0.08 of a decade (root mean square; 20%), but the harmonic approximation itself wasn't tested. Converged again in cells eight times as large, in r²SCAN at the lower cutoff, 61 barriers moved by 0.10 eV (root mean square; 12% of their mean), and most where the defect rearranges the film widely. Nine more had saddles whose filled level lay over r²SCAN's conduction edge or within 0.3 eV of it, and at least four of those ionised. Even with their electrons kept at the defect, the nine fell by 25% on average (17% in HSE06 at those structures), and two by over 75%. At the same structures, 31 r²SCAN barriers differed in VASP by 0.05 eV (root mean square; 6%). Against the RPA at the same structures, 36 barriers of defects with H were on average 12% lower in r²SCAN, and 7 to 8% in HSE06 and DD-PBE0, while HISS's scattered by 12%. For 24 of bare vacancies, the root mean square difference was 5% in HSE06 and DD-PBE0, 10% in r²SCAN and 14% in HISS.", "lab_check": "We found no measured barrier or rate that is known to be this defect's, so these values are unchecked. Models of films' anneals and transistors' drift that were built on like calculations have missed their tests against measurements.", "cell": {"atoms": "In36 Zn36 O90", "side_Å": 12.81, "film's_density_g/cm³": 6.32}, "site": "cell 7, site 131 (In3Zn), an O that was chosen at random, apart from its cell's others", "charges": [{"charge": "+1", "start": {"vacant_O_site_in_the_perfect_film": {"its_metals_(and_how_many_O_each_has)": "Zn at 1.93 Å (4 O), In at 2.11 Å (6 O), In at 2.13 Å (6 O), In at 2.62 Å (6 O)", "Bader_charge_e": -1.31, "electron's_potential_energy_over_the_mean_at_O_eV": -0.17}, "hydrogen_is": "H on metal", "hydrogen": [{"nearest_O_Å": 2.686, "its_metals": "Zn at 1.65 Å (3 O), In at 1.97 Å (5 O)", "Bader_charge_e": -0.46}]}, "search": "48 relaxations at neighbouring places, 27 NEBs and 32 saddles", "ionising": "It can give electrons to the conduction band, as it becomes a hydroxyl. In r²SCAN the lowest such way found has its top 1.47 eV over the start. That is only an upper bound, and has no rate, since the band lies well over its true edge at this k-point.", "hops": [{"hop": "H moves among the metals", "saddles_on_the_way": 1, "H_moves_Å": [3.6], "film's_change": {"furthest_move": "O by 2.69 Å", "move_over_0.5_Å": "5 O", "bonds_broken": "2 In–O and 1 Zn–O", "bonds_made": "1 In–O and 1 Zn–O"}, "saddle": {"its_unstable_mode_moves_most": "H", "hydrogen": [{"nearest_O_Å": 2.103, "its_metals": "In at 1.74 Å (5 O), In at 2.31 Å (5 O)", "Bader_charge_e": -0.32}], "atoms_within_3.5_Å_of_the_moving_H_xyz": "H 0.00 0.00 0.00; In 1.65 0.56 0.02; O -1.35 -1.58 0.36; In 0.06 -1.93 -1.26; O 0.12 2.08 1.27; Zn -0.32 2.32 -0.91; O 2.02 -1.52 -0.59; O 0.60 1.27 -2.20; In -2.77 -0.23 -0.43; O -2.15 1.86 -0.56; O -1.77 -1.03 -2.20; O -1.15 -0.44 3.16; In -2.00 2.25 1.57; In -1.04 -2.39 2.24", "imaginary_wavenumber_cm⁻¹": 88}, "end": {"hydrogen_is": "H on metal", "hydrogen": [{"nearest_O_Å": 2.508, "its_metals": "In at 1.87 Å (5 O), In at 1.97 Å (5 O)", "Bader_charge_e": -0.45}]}, "end_over_the_start_eV": {"r²SCAN": 0.28, "HSE06": 0.22, "DD-PBE0": 0.22, "HISS": 0.24, "HSE06, relaxed": 0.22}, "barrier_eV": {"r²SCAN": 1.17, "HSE06": 1.04, "DD-PBE0": 1.04, "HISS": 1.0, "HSE06, relaxed": 1.05}, "barrier's_range_across_methods": {"eV": 0.16, "percent_of_their_mean": 15}, "zero-point_change_eV": 0.01, "rates": {"100 °C": {"prefactor_THz": 18.0, "log10_of_the_rate_per_second": {"r²SCAN": -2.5, "HSE06": -0.7, "DD-PBE0": -0.8, "HISS": -0.3, "HSE06, relaxed": -0.9}, "range_in_decades": 2.2, "H's_rate_over_D's": 1.1}, "250 °C": {"prefactor_THz": 22.0, "log10_of_the_rate_per_second": {"r²SCAN": 2.1, "HSE06": 3.4, "DD-PBE0": 3.3, "HISS": 3.7, "HSE06, relaxed": 3.2}, "range_in_decades": 1.6, "H's_rate_over_D's": 1.0}, "400 °C": {"prefactor_THz": 24.0, "log10_of_the_rate_per_second": {"r²SCAN": 4.6, "HSE06": 5.6, "DD-PBE0": 5.6, "HISS": 5.9, "HSE06, relaxed": 5.5}, "range_in_decades": 1.2, "H's_rate_over_D's": 1.0}}}, {"hop": "from H on metal to a hydroxyl", "saddles_on_the_way": 1, "H_moves_Å": [2.97], "film's_change": {"furthest_move": "In by 0.27 Å"}, "saddle": {"its_unstable_mode_moves_most": "H", "hydrogen": [{"nearest_O_Å": 1.502, "its_metals": "In at 1.98 Å (5 O), Zn at 2.06 Å (3 O), In at 2.42 Å (5 O)", "Bader_charge_e": -0.04}], "atoms_within_3.5_Å_of_the_moving_H_xyz": "H 0.00 0.00 0.00; O -0.64 -1.17 0.69; In 1.83 0.62 0.41; Zn -0.17 1.82 -0.95; In 0.36 -2.16 -1.04; O -1.88 1.61 -0.04; O 0.52 1.58 1.93; In -2.52 -0.44 -0.12; O 2.17 -1.54 -0.15; O -1.55 -1.41 -1.84; In -1.63 1.91 1.99; In -0.36 0.00 -3.27; O -1.05 1.85 -2.66", "imaginary_wavenumber_cm⁻¹": 1319}, "end": {"hydrogen_is": "a hydroxyl", "hydrogen": [{"nearest_O_Å": 0.976, "next_O_Å": 2.16, "between_those_O_Å": 3.12, "nearest_O's_metals": "In at 2.24 Å (5 O), In at 2.26 Å (6 O), In at 2.40 Å (5 O)", "Bader_charge_e": 0.58}], "trapped_electrons": {"of_the_highest_filled_level": "Zn with 3 O has 18% (and gains 0.52 e), In with 5 O has 13% (and gains 0.48 e)", "closest_of_those_metals": "Zn–In at 2.64 Å, against 3.24 in the perfect film"}}, "end_over_the_start_eV": {"r²SCAN": -0.4, "HSE06": -0.49, "DD-PBE0": -0.47, "HISS": -0.32, "HSE06, relaxed": -0.49}, "barrier_eV": {"r²SCAN": 1.35, "HSE06": 1.39, "DD-PBE0": 1.4, "HISS": 1.67, "HSE06, relaxed": 1.38}, "barrier's_range_across_methods": {"eV": 0.32, "percent_of_their_mean": 22}, "zero-point_change_eV": -0.07, "rates": {"100 °C": {"prefactor_THz": 1800.0, "log10_of_the_rate_per_second": {"r²SCAN": -3.0, "HSE06": -3.5, "DD-PBE0": -3.7, "HISS": -7.2, "HSE06, relaxed": -3.3}, "range_in_decades": 4.3, "H's_rate_over_D's": 4.0}, "250 °C": {"prefactor_THz": 570.0, "log10_of_the_rate_per_second": {"r²SCAN": 1.8, "HSE06": 1.3, "DD-PBE0": 1.3, "HISS": -1.3, "HSE06, relaxed": 1.5}, "range_in_decades": 3.0, "H's_rate_over_D's": 2.1}, "400 °C": {"prefactor_THz": 380.0, "log10_of_the_rate_per_second": {"r²SCAN": 4.5, "HSE06": 4.2, "DD-PBE0": 4.1, "HISS": 2.1, "HSE06, relaxed": 4.3}, "range_in_decades": 2.4, "H's_rate_over_D's": 1.8}}}, {"hop": "from H on metal to a hydroxyl", "saddles_on_the_way": 1, "H_moves_Å": [2.73], "film's_change": {"furthest_move": "In by 0.46 Å", "bonds_made": "1 Zn–O"}, "saddle": {"its_unstable_mode_moves_most": "H", "hydrogen": [{"nearest_O_Å": 1.497, "its_metals": "Zn at 1.80 Å (3 O), In at 1.97 Å (4 O)", "Bader_charge_e": -0.01}], "atoms_within_3.5_Å_of_the_moving_H_xyz": "H 0.00 0.00 0.00; O 1.03 0.86 0.66; Zn -1.58 -0.15 -0.85; In -0.03 -1.85 0.66; O -1.31 1.82 -0.86; O 1.82 -1.25 -1.00; In 0.79 2.12 -0.94; O -1.12 -0.68 2.14; Zn 0.14 0.96 2.35; O 1.81 -1.67 1.66; In 2.98 -0.21 0.39; O 1.16 1.21 -2.69; O -3.33 -0.55 0.07; In 1.50 -0.81 -2.99", "imaginary_wavenumber_cm⁻¹": 1154}, "end": {"hydrogen_is": "a hydroxyl", "hydrogen": [{"nearest_O_Å": 0.975, "next_O_Å": 2.05, "between_those_O_Å": 2.78, "nearest_O's_metals": "Zn at 1.99 Å (4 O), In at 2.14 Å (4 O), In at 2.34 Å (6 O)", "Bader_charge_e": 0.54}], "trapped_electrons": {"of_the_highest_filled_level": "Zn with 3 O has 17% (and gains 0.50 e), In with 4 O has 13% (and gains 0.52 e)", "closest_of_those_metals": "Zn–In at 2.68 Å, against 3.24 in the perfect film"}}, "end_over_the_start_eV": {"r²SCAN": 0.37, "HSE06": 0.35, "DD-PBE0": 0.36, "HISS": 0.66, "HSE06, relaxed": 0.33}, "barrier_eV": {"r²SCAN": 1.46, "HSE06": 1.55, "DD-PBE0": 1.55, "HISS": 1.83, "HSE06, relaxed": 1.53}, "barrier's_range_across_methods": {"eV": 0.37, "percent_of_their_mean": 24}, "zero-point_change_eV": -0.06, "rates": {"100 °C": {"prefactor_THz": 760.0, "log10_of_the_rate_per_second": {"r²SCAN": -4.8, "HSE06": -6.0, "DD-PBE0": -6.1, "HISS": -9.9, "HSE06, relaxed": -5.8}, "range_in_decades": 5.0, "H's_rate_over_D's": 2.8}, "250 °C": {"prefactor_THz": 350.0, "log10_of_the_rate_per_second": {"r²SCAN": 0.5, "HSE06": -0.4, "DD-PBE0": -0.4, "HISS": -3.1, "HSE06, relaxed": -0.2}, "range_in_decades": 3.6, "H's_rate_over_D's": 1.9}, "400 °C": {"prefactor_THz": 260.0, "log10_of_the_rate_per_second": {"r²SCAN": 3.5, "HSE06": 2.8, "DD-PBE0": 2.8, "HISS": 0.7, "HSE06, relaxed": 3.0}, "range_in_decades": 2.8, "H's_rate_over_D's": 1.6}}}]}], "note_on_the_runs": "A run of rough relaxations has up to four, with the time of all and the steps of the longest.", "run_times": ["rough r²SCAN relaxations of a search, in our DFT code, 15 runs (162 atoms): 301 to 581 s each on 8 vCPUs (AMD EPYC, Intel Xeon).", "rough r²SCAN bands, with their saddles and descents, in our DFT code, 27 runs (162 atoms): 147 to 1,688 s each on 8 vCPUs (AMD EPYC).", "r²SCAN saddle search and single point, in our DFT code, 4 runs (162 atoms): 269 to 311 s each on 8 vCPUs (AMD EPYC).", "single points in HSE06, DD-PBE0, HISS, with the search for lower states, in our DFT code, 6 runs (162 atoms): 36 to 47 s each on one H200.", "HSE06 saddle search and single point, in our DFT code, 3 runs (162 atoms): 28 to 37 s each on one H200.", "r²SCAN relaxation and single point, in our DFT code, 3 runs (162 atoms): 232 to 284 s each on 8 vCPUs (AMD EPYC).", "HSE06 relaxation and single point, in our DFT code, 3 runs (162 atoms): 20 to 25 s each on one H200.", "the whole cell's rough r²SCAN force constants, by finite differences, in our DFT code, 4 runs (162 atoms): 153 to 169 s each on one H200."]}